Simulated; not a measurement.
{"formula": "YRh2B", "space_group": "Cmcm", "property": "Bader charges", "method": {"name": "r²SCAN, with Bader's analysis of the density", "program": "our DFT code", "known_error": "In our tests on over 100 crystals, our DFT code's and VASP's mean charges of an element differed by 0.01 e in the median, and by about 0.3 e at most, in perchlorates, where our DFT code's match a calculation with all the electrons."}, "notes": ["Sites are numbered by element in the order of the structure's list, and are given only where an element's atoms differ by 0.05 e or more.", "A Bader charge is not an oxidation state: in a salt it's usually smaller, and in an alloy it also counts how the atoms share the space.", "Our own script averages the atoms' charges, and gives any maximum of the density on a bond between two like atoms of a non-metal or metalloid to those atoms.", "Electrons between the atoms, as in an electride, count as an atom's unless the density has a maximum there."], "values": {"mean_charges_e": {"Y": 1.76, "Rh": -0.86, "B": -0.03}, "charges_of_unlike_sites_e": {"Rh1": -1.18, "Rh2": -0.54}, "mean_basin_volumes_Å3": {"Y": 14.1, "Rh": 19.3, "B": 8.1}}, "structure": {"cell": {"a": 3.93, "b": 15.619, "c": 3.961}, "sites": [["Y", "4c", 0, 0.1013, 0.25], ["Rh", "4c", 0, 0.4412, 0.25], ["Rh", "4c", 0, 0.7498, 0.25], ["B", "4c", 0, 0.3084, 0.25]], "relaxed_in": "r²SCAN", "starting_structure": "a guess, made by putting other elements into another crystal's structure, and relaxing or resizing it with learned potentials"}, "ground_state": {"method": "r²SCAN", "program": "our DFT code", "energy_above_hull_meV_per_atom": 0, "magnetic_order": "none"}, "run_times": {"this_property": ["Our DFT code, r²SCAN single point with Bader charges (8 atoms, 800 k-points): 30 s on 4 vCPUs (AMD EPYC)."]}}